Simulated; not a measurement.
{"series": "Ti in place of Ta at the dislocations of Ta", "what_changes": "the dislocation", "about": "These values are gathered from the members' own records, and the series may have further members that aren't given here. A pair of members is compared in the methods that have both. The methods disagree on it if two put it in opposite orders, each by more than any stated margin, and it's otherwise too close to tell if one is within that margin. Signs are counted likewise. A percentage is null where the mean size is within the margin. Agreement between methods doesn't show that they're right.", "quantities": [{"quantity": "the binding energy at the best place found, in eV (positive for attraction)", "methods_and_checks": ["Plane-wave PAW DFT, on periodic arrays of dislocations 1 to 4 nm apart. PBEsol relaxed the structures, or RPBE those of Fe, Co and Ni, and the other methods are single points. This kind of calculation narrowly missed its check against measurements. r²SCAN gave 9 of 13 bindings within a factor of 1.5 (median error 18%), while H in Al, N in Fe, O in Ta and Ag in Al were 36 to 70% too weak. Differences between like cases had 13 of 16 signs right, but a median error of 53%, where 50% was allowed. That covers only the hosts Al, Fe, Ni, Cu, Ag, Ta and W."], "members": [{"member": "1/2⟨111⟩ 71° mixed dislocation", "PBEsol": 0.38, "r²SCAN": 0.36, "RPBE": 0.32}, {"member": "1/2⟨111⟩ edge dislocation", "PBEsol": 0.35, "r²SCAN": 0.31, "RPBE": 0.28}, {"member": "1/2⟨111⟩ screw dislocation", "PBEsol": 0.17, "r²SCAN": 0.16, "RPBE": 0.15}, {"member": "⟨100⟩ edge dislocation", "PBEsol": 0.62, "r²SCAN": 0.6, "RPBE": 0.52}], "agreement": {"margin": 0.03, "all methods": {"on_each_member's_sign": {"agree": 4, "disagree": 0}, "on_each_pair's_order": {"agree": 5, "disagree": 0, "too_close_to_tell": 1}}, "r²SCAN against PBEsol": {"on_each_member's_sign": {"agree": 4, "disagree": 0}, "on_each_pair's_order": {"agree": 5, "disagree": 0, "too_close_to_tell": 1}, "mean_difference": -0.0225, "mean_absolute_difference_as_percent_of_the_mean_size": 5.9, "mean_absolute_difference_in_changes_between_members_as_percent_of_their_mean_size": 6.5}, "RPBE against PBEsol": {"on_each_member's_sign": {"agree": 4, "disagree": 0}, "on_each_pair's_order": {"agree": 5, "disagree": 0, "too_close_to_tell": 1}, "mean_difference": -0.0625, "mean_absolute_difference_as_percent_of_the_mean_size": 16.4, "mean_absolute_difference_in_changes_between_members_as_percent_of_their_mean_size": 18.1}}}]}